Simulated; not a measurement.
{"formula": "La3RuBi", "space_group": "Pnma", "property": "orbital make-up of the electronic states", "method": {"name": "r²SCAN+rVV10, with Löwdin's projections of the states", "program": "our DFT code", "known_error": "In our tests on 61 crystals, our DFT code and VASP agreed within 0.05 eV on a centre and 1 point on a share nine times in ten, but another choice of orbitals often changes a share by 10 to 60% of itself, and typically moves a centre by 0.1 eV, or by 0.3 for an early metal's d and 0.7 for a metal's p."}, "notes": ["Our DFT code projects the states on free atoms' orbitals, made orthogonal by Löwdin's method, and our own script averages over energy, so counts and shares are approximate.", "A shell's centre is the mean energy of the middle 80% of its filled states, over all its element's atoms, and its marks are the means around their 10% and 90% points. Its count includes its share of the bonds, so a formally empty shell has one too.", "Energies are from the Fermi level, and states are counted down to −12 eV, or −17 for La 5d, Bi 6s and Bi 6p. A shell may have gaps between its marks, so its centre is a mean and needn't be a level. Weight in a distant band can pull a mark far out, and the centre too.", "Densities of states are of both spins, and are converged to about 5%, except beside narrow peaks and in dips. Those at the Fermi level are averaged over about 0.1 eV, so beside a steep edge they take in its tail.", "The rest of the states lies in shells that aren't named, such as most elements' outer s, or in no orbital, as between the atoms. Most metals' empty p shells aren't projected on, so their neighbours' counts and shares take in part of that weight.", "The d shell of La is wide enough to take in part of the neighbours' states, so its weight in the filled states and at the Fermi level can be too high.", "The f shell of La is empty in the free atom, so its count is mixed in from other states, and its weight in the filled states and at the Fermi level depends much on the projection.", "These states are calculated without spin–orbit coupling, which would split Bi 6p."], "caution": "The crystal's structure or ground state is in some doubt; see the notes after the results.", "values": {"filled_shells": {"La 5d": {"electrons_per_atom": 2.1, "centre_eV": -2.0, "lower_mark_eV": -3.9, "upper_mark_eV": -0.3}, "La 4f": {"electrons_per_atom": 0.2, "centre_eV": -1.82, "lower_mark_eV": -2.8, "upper_mark_eV": -0.4}, "Ru 4d": {"electrons_per_atom": 7.3, "centre_eV": -2.2, "lower_mark_eV": -2.9, "upper_mark_eV": -1.5}, "Bi 6s": {"electrons_per_atom": 1.6, "centre_eV": -10.86, "lower_mark_eV": -11.0, "upper_mark_eV": -10.7}, "Bi 6p": {"electrons_per_atom": 3.7, "centre_eV": -2.42, "lower_mark_eV": -3.3, "upper_mark_eV": -1.3}}, "states_at_the_fermi_level_per_eV_per_atom": 0.58, "mean_states_per_eV_per_atom_in_ranges_from_the_fermi_level": {"−1.5 to 0 eV": 0.54, "−0.3 to 0 eV": 0.6, "0 to 0.3 eV": 0.68, "0 to 1.5 eV": 1.04}, "shares_at_the_fermi_level_percent": {"La 5d": 69, "La 4f": 5, "Ru 4d": 5, "Bi 6p": 5, "the rest": 15}, "states_at_the_fermi_level_per_eV_per_atom_of_its_element": {"La 5d": 0.67, "La 4f": 0.052, "Ru 4d": 0.15, "Bi 6s": 0.014, "Bi 6p": 0.14}}, "structure": {"cell": {"a": 8.581, "b": 4.623, "c": 15.554}, "sites": [["La", "4c", 0.0284, 0.25, 0.1047], ["La", "4c", 0.1472, 0.25, 0.5045], ["La", "4c", 0.2993, 0.25, 0.792], ["Ru", "4c", 0.1705, 0.25, 0.9332], ["Bi", "4c", 0.4143, 0.25, 0.1762]], "relaxed_in": "r²SCAN+rVV10", "starting_structure": "a guess, made by putting other elements into another crystal's structure, and relaxing or resizing it with learned potentials"}, "ground_state": {"method": "r²SCAN+rVV10", "program": "our DFT code", "energy_above_hull_meV_per_atom": 0, "magnetic_order": "none"}, "notes_on_the_results": {"notes": ["Within 1.5 eV of the Fermi level the density of states, per eV and atom and averaged over about 0.1 eV, is highest (1.64) at +1.45 eV. Within 1.5 eV of the Fermi level it is lowest (0.060) at −0.90 eV.", "The remaining notes are on the crystal's structure and ground state.", "Learned potentials relaxed some other structures of this formula and put them higher, and DFT didn't calculate them, so one may still be lower."]}, "run_times": {"this_property": ["Our DFT code, r²SCAN+rVV10 single point with density of states (20 atoms, 96 k-points, 560-point k-mesh for the density of states): 2.3 min on 16 vCPUs (AMD EPYC)."]}}